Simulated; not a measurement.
{"material": "Im-3m Mo(110) on P-4m2 Si₃Ge(112) [diamond structure (110)]", "family": "metals on semiconductors and insulators", "design": {"substrate": "Si3Ge", "film": "Mo", "fit": 1}, "method": "One abrupt interface between two stoichiometric slabs in vacuum, at 0 K, with the film strained to the substrate. Indices are on the axes of each space group's standard setting. Each crystal was relaxed beforehand in r²SCAN+rVV10 in VASP. The learned potential PET-MAD ranked its faces and endings, and with D3 chose the arrangement, and but for magnetic metals and some other magnets set the film's thinning and inner displacements and each slab's far face, which DFT holds as they are. r²SCAN+rVV10 in our DFT code (PAW, 480 eV, dipole correction) relaxed up to 6 Å on each side of the interface, and the same atoms of each slab alone, for up to three pairs of endings. The values are those of the pair with the highest work of separation less the cost of its two cuts, which is the potential's less what the bare slabs gain in DFT. Band edges are those of the unstrained bulk crystals in HSE06, plus any spin–orbit shift from r²SCAN in VASP, lined up by the atoms' potentials in each slab's middle, and followed to the interface along any field there.", "check_against_measurements": {"summary": "The barriers were compared with published measurements on 249 pairs, whatever face was measured and with a pair's two barriers related by its measured gap, and were 0.45 eV off for electrons and 0.53 for holes (root mean square), with the largest misses on wide gaps. Their differences between two substrates under one metal beat predicting none, though for electrons only narrowly without the gaps of over 5 eV, but those between two metals on one substrate didn't: they were 0.44 eV off against 0.38, though 70% of those measured at 0.2 eV or more had the right sign. The works were compared with those of 62 pairs, mostly from liquid drops on ceramics or glass and then raised by 28% (the median by which the solid metals' calculated surface energies exceed their liquids' measured surface tensions), and were 0.76 J/m² too high on average, most of all on nitrides, SiC and diamond, and their differences were worse than predicting none (1.04 against 0.54 J/m²). The dipole is unchecked. Where two metals' barriers were calculated to differ by 0.65 eV or more, the measured difference was typically a third of that, so a ranking of metals is the calculation's, and may not hold in real contacts. The 25 electron barriers that were calculated at 0.6 eV or less, with 1.5 eV or more for holes, were 0.5 eV too low on average. About a fifth of the library was added after this comparison: most of its magnets, ordered alloys and semimetals, every crystal of over 24 atoms, and those with Pr, Nd or a noble gas. Eleven electron barriers with those metals, seven of them Cr's, were then 0.77 eV off, or 0.43 without Cr on BN, which was 2.2 eV too low. Three more were stopped unfinished.", "properties": {"electron barrier": {"bar": "missed, with an error in a change of substrate of 0.63 eV, against a bar of 0.40 and 1.31 for predicting no change", "least_change_taken_as_resolved": "0.65 eV"}, "hole barrier": {"bar": "missed, with an error in a change of substrate of 0.80 eV, against a bar of 0.40 and 1.71 for predicting no change", "least_change_taken_as_resolved": "0.8 eV"}}, "failed": {"a barrier's change between two metals on one substrate": "an error of 0.44 eV, against a bar of 0.40 and 0.38 for predicting no change", "work of separation": "an error in a change of 1.04 J/m², against a bar of 0.45 and 0.54 for predicting no change"}}, "warnings": ["Si₃Ge is a small ordered cell, which stands for a crystal whose mixed atoms are usually disordered. Its gap and band edges may differ from a random one's by a few tenths of an eV.", "Nothing tests how far the two crystals would react in time, or whether this interface could be grown. Other faces, endings or oxygen contents can give very different values."], "caution": "Some of these results are doubtful; see the notes after them.", "substrate": {"formula": "Si3Ge", "space_group": "P-4m2", "lattice_lengths_A": [3.868, 3.868, 5.496], "face": "(112)", "cells_in_the_ending": 1, "outer_planes_before_relaxing": "Si₃Ge, Si₃Ge at 2.0 Å", "on_the_relaxed_bare_face": "each element's outermost atom lies at a depth of 0.0 Å for Ge and 0.3 Å for Si", "hse06_gap_eV": 0.82, "r2scan_rvv10_gap_without_spin_orbit_coupling_eV": 0.47, "spin_orbit_coupling_included": true, "bare_ionisation_energy_eV": 5.25, "bare_electron_affinity_eV": 4.43}, "film": {"formula": "Mo", "space_group": "Im-3m", "lattice_lengths_A": [3.149, 3.149, 3.149], "face": "(110)", "cells_in_the_ending": 1, "outer_planes_before_relaxing": "Mo, Mo at 2.2 Å", "note": "The lattice lengths are the unstrained crystal's, and the bare levels the strained film's.", "bare_work_function_eV": 4.66}, "fit": "6 cells of Mo(110) on 1 of Si₃Ge(112), with [1-1-1] along [1-10], in 42.4 Å² and 88 atoms; the film is strained by +0.5% and +0.3% in the plane and −0.3% along its normal", "values": {"electron_barrier_eV": 0.32, "hole_barrier_eV": 0.5, "work_of_separation_J_per_m2": 3.86, "shortest_distance_across_A": 2.42, "interface_dipole_eV": -0.08}, "standard_errors": {}, "definitions": {"electron_barrier_eV": "The substrate's conduction edge less the Fermi level.", "hole_barrier_eV": "The Fermi level less the substrate's valence edge.", "work_of_separation_J_per_m2": "The energy to part the interface into two relaxed slabs, with the film still strained.", "shortest_distance_across_A": "The shortest distance between an atom of the substrate and one of the film.", "interface_dipole_eV": "How far joining raises the film's levels against the substrate's, from where a common vacuum level puts them."}, "search": ["the learned potential PET-MAD, with D3's dispersion, relaxed 32 placings, and has a work of separation of 3.84 J/m² for this one", "Si₃Ge ends, before relaxing and in one cell of its face, in Si₃Ge, Si₃Ge at 2.0 Å", "Si₃Ge's indices are on its ordered cell's axes, and its (112) is the (110) face of its parent diamond structure", "the far face of Si₃Ge, away from the interface, is capped with hydrogen, which the count of atoms includes"], "other_endings": [], "bonding": "shortest distance across 2.42 Å (Mo–Si, the film's atom first); contacts within 1.17 times their covalent radii and 0.7 Å of both atoms' shortest: Mo–Si 21.2 per nm² at 2.42–2.83 Å, Mo–Ge 7.1 per nm² at 2.55–2.60 Å", "structure": {"cell_A": [[5.47, 0.0, 0.0], [0.0, 7.754, 0.0], [0.0, 0.0, 50.4]], "symbols": "Si Ge Si Si Si Ge Si Si Si Ge Si Si Si Ge Si Si Si Ge Si Si Si Ge Si Si Si Ge Si Si Si Ge Si Si Si Ge Si Si Si Ge Si Si Si Ge Si Si Si Ge Si Si H H H H Mo Mo Mo Mo Mo Mo Mo Mo Mo Mo Mo Mo Mo Mo Mo Mo Mo Mo Mo Mo Mo Mo Mo Mo Mo Mo Mo Mo Mo Mo Mo Mo Mo Mo Mo Mo", "substrate_atoms": 52, "positions_from_the_learned_potential_A": [[1.41, 3.8, 8.6], [2.72, 5.78, 8.62], [2.72, 1.87, 8.64], [1.35, 7.72, 8.64], [4.11, 1.85, 10.52], [0.01, 3.82, 10.53], [5.47, 7.69, 10.55], [4.1, 5.77, 10.56], [1.37, 7.66, 12.46], [2.73, 1.87, 12.48], [2.74, 5.75, 12.48], [1.37, 3.84, 12.5], [4.1, 5.72, 14.39], [0.0, 7.68, 14.41], [0.0, 3.8, 14.41], [4.1, 1.89, 14.43], [1.37, 3.79, 16.33], [2.74, 5.75, 16.35], [2.74, 1.88, 16.35], [1.37, 7.71, 16.37], [4.1, 1.86, 18.27], [0.0, 3.82, 18.29], [0.0, 7.7, 18.29], [4.1, 5.78, 18.31], [1.37, 7.69, 20.21], [2.74, 1.89, 20.23], [2.74, 5.77, 20.23], [1.37, 3.85, 20.25], [4.1, 5.76, 22.15], [0.0, 7.72, 22.17], [0.0, 3.84, 22.17], [4.1, 1.92, 22.19], [1.37, 3.83, 24.09], [2.74, 5.79, 24.11], [2.74, 1.91, 24.11], [1.37, 7.75, 24.12], [4.11, 1.89, 25.99], [5.46, 3.83, 26.02], [5.45, 7.73, 26.04], [4.11, 5.8, 26.09], [1.42, 7.71, 27.89], [2.77, 1.92, 27.95], [2.69, 5.77, 27.95], [1.35, 3.85, 27.96], [3.2, 5.73, 30.24], [0.72, 7.72, 30.13], [0.18, 3.65, 29.99], [3.97, 2.13, 30.02], [0.53, 3.8, 7.4], [3.62, 5.8, 7.38], [3.58, 1.84, 7.41], [0.48, 7.72, 7.42], [4.79, 2.92, 43.02], [0.23, 1.63, 40.91], [4.79, 2.92, 38.69], [0.23, 1.63, 36.47], [4.8, 2.92, 34.26], [0.21, 1.67, 31.98], [0.23, 5.5, 43.02], [1.14, 4.21, 40.91], [0.23, 5.5, 38.69], [1.14, 4.21, 36.49], [0.22, 5.49, 34.25], [1.25, 4.25, 32.08], [1.14, 0.34, 43.02], [2.06, 6.8, 40.91], [1.14, 0.33, 38.69], [2.05, 6.79, 36.47], [1.11, 0.33, 34.29], [2.05, 6.8, 32.13], [2.05, 2.92, 43.02], [2.97, 1.63, 40.91], [2.05, 2.92, 38.69], [2.97, 1.62, 36.48], [2.06, 2.92, 34.25], [2.89, 1.6, 32.13], [2.97, 5.5, 43.02], [3.88, 4.21, 40.91], [2.96, 5.5, 38.69], [3.88, 4.21, 36.48], [2.99, 5.5, 34.29], [3.94, 4.16, 31.97], [3.88, 0.34, 43.02], [4.79, 6.8, 40.91], [3.87, 0.33, 38.69], [4.79, 6.79, 36.49], [3.89, 0.34, 34.26], [4.76, 6.78, 32.06]], "relaxed_positions_A": [[1.41, 3.8, 8.6], [2.72, 5.78, 8.62], [2.72, 1.87, 8.64], [1.35, 7.72, 8.64], [4.11, 1.85, 10.52], [0.01, 3.82, 10.53], [5.47, 7.69, 10.55], [4.1, 5.77, 10.56], [1.37, 7.66, 12.46], [2.73, 1.87, 12.48], [2.74, 5.75, 12.48], [1.37, 3.84, 12.5], [4.1, 5.72, 14.39], [0.0, 7.68, 14.41], [0.0, 3.8, 14.41], [4.1, 1.89, 14.43], [1.37, 3.79, 16.33], [2.74, 5.75, 16.35], [2.74, 1.88, 16.35], [1.37, 7.71, 16.37], [4.1, 1.86, 18.27], [0.0, 3.82, 18.29], [0.0, 7.7, 18.29], [4.1, 5.78, 18.31], [1.37, 7.69, 20.21], [2.74, 1.89, 20.23], [2.74, 5.77, 20.23], [1.37, 3.85, 20.25], [4.1, 5.76, 22.15], [0.0, 7.72, 22.17], [0.0, 3.84, 22.17], [4.1, 1.92, 22.19], [1.37, 3.83, 24.09], [2.74, 5.79, 24.11], [2.74, 1.91, 24.11], [1.37, 7.75, 24.12], [4.11, 1.9, 26.0], [5.47, 3.84, 26.03], [5.45, 7.74, 26.04], [4.12, 5.79, 26.08], [1.4, 7.72, 27.92], [2.77, 1.93, 27.96], [2.71, 5.78, 27.97], [1.34, 3.87, 27.99], [3.28, 5.81, 30.24], [0.73, 7.69, 30.17], [0.2, 3.63, 30.04], [3.94, 2.17, 30.05], [0.53, 3.8, 7.4], [3.62, 5.8, 7.38], [3.58, 1.84, 7.41], [0.48, 7.72, 7.42], [4.78, 2.9, 43.07], [0.22, 1.61, 40.95], [4.78, 2.9, 38.74], [0.22, 1.62, 36.5], [4.78, 2.9, 34.29], [0.18, 1.64, 32.04], [0.22, 5.49, 43.07], [1.14, 4.2, 40.95], [0.22, 5.49, 38.74], [1.13, 4.2, 36.51], [0.22, 5.48, 34.31], [1.24, 4.24, 32.14], [1.14, 0.32, 43.07], [2.05, 6.78, 40.95], [1.13, 0.32, 38.74], [2.04, 6.78, 36.52], [1.1, 0.32, 34.33], [2.04, 6.77, 32.15], [2.05, 2.9, 43.07], [2.96, 1.61, 40.95], [2.04, 2.9, 38.74], [2.95, 1.61, 36.52], [2.05, 2.9, 34.28], [2.85, 1.56, 32.13], [2.96, 5.49, 43.07], [3.87, 4.2, 40.95], [2.96, 5.49, 38.74], [3.86, 4.19, 36.51], [2.98, 5.48, 34.34], [3.92, 4.17, 32.02], [3.87, 0.32, 43.07], [4.78, 6.78, 40.95], [3.87, 0.32, 38.74], [4.78, 6.78, 36.52], [3.86, 0.32, 34.31], [4.76, 6.77, 32.11]], "largest_force_eV_per_A": 0.072}, "notes_on_the_results": {"known_limit": "Against measurements of liquid metals on crystals with a gap, this method's works of separation did worse than predicting no change. They are those of ideal, clean faces, and can be many times the measured ones, above all on diamond, SiC and nitrides. ", "warnings": ["Alone, the slab of Si₃Ge has states deep in its gap, as a face that isn't fully reconstructed does. Its bare levels, the dipole and the work may therefore be far from a real surface's, and so may the line-up where the crystals hardly bond.", "The crystals have begun to react or mix, and the values include that. These atoms have lost at least half of their shortest bonds to their own crystal, and are bonded to the other: 1 Si of Si₃Ge (from Si to Mo) and 1 Ge of Si₃Ge (from Si to Mo)."]}, "run_times": ["structure search with the learned potential PET-MAD and D3 (88 atoms): 137 s on 16 vCPUs (Intel Xeon).", "r²SCAN+rVV10 potentials and edges of a bulk crystal in our DFT code (4 atoms): 4 s on 16 vCPUs (AMD EPYC).", "HSE06 band edges of a bulk crystal in our DFT code (4 atoms): 7 s on 16 vCPUs (AMD EPYC).", "r²SCAN+rVV10 relaxation of a slab in our DFT code, 3 runs (36 to 88 atoms): 50 to 131 s each on 16 vCPUs (AMD EPYC, Intel Xeon).", "r²SCAN+rVV10 single point of a slab in our DFT code, 3 runs (36 to 88 atoms): 42 to 118 s each on 16 vCPUs (Intel Xeon)."]}